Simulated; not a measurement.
{"series": "Thermal ALD from MoH2Cp2 and O2", "what_changes": "the film or its face", "about": "These values are gathered from the members' own records, and the series may have further members that aren't given here. A pair of members is compared in the methods that have both. The methods disagree on it if two put it in opposite orders, each by more than any stated margin, and it's otherwise too close to tell if one is within that margin. Signs are counted likewise. A percentage is null where the mean size is within the margin. Agreement between methods doesn't show that they're right.", "quantities": [{"quantity": "the lowest temperature at which the film grows, limited or not, in K", "methods_and_checks": ["Our own mean-field simulations of thermal ALD on one face of the film, every 25 °C from 50 to 650 °C, with rate constants from plane-wave DFT: rev-vdW-DF2's structures and vibrations, and each functional's single points. Doses are 10 Pa of the precursor for 2 s and 100 Pa of each co-reactant for 10 s. optB88-vdW is close kin to rev-vdW-DF2, and RPBE has no dispersion, which can give a molecule a false barrier to landing. The model has only the film's own surface and buries free carbon only where a quantity says so, so it can miss the decomposition that ends a real window. It assumes that by-products never return, so that an uphill cycle can run, that a dose of Si or B limits itself, and that just one layer of a compound film can react in a cycle, and mixes freely. It also assumes that H and a co-reactant's own species don't crowd the precursor's, though in DFT's layers they do. Many windows rest on that, so a note gives rev-vdW-DF2's value with shared crowding where it differs. Each cycle has its own list of steps, whose choice can change a carbon-bearing precursor's growth hundreds of times, and decide whether there is any. A full layer can jam, since a step's products need their whole size in it, which can give a false lack of growth. Growth can be very sensitive to those sizes: making one residue 7% smaller cut one cycle's a hundredfold, and giving fragments that differ only in H their own sizes, in place of one, moved some onsets by over 200 K, in several functionals alike. Growth counts as the film's where it's near its composition, the precursor doesn't go on depositing with its residues, and no one foreign solid stays favoured, with over one atom a nm² of its foreign elements on the face, through all the doses (in unlimited growth, the precursor's) of the last cycle, or of most of the last ones where they swing. One usually is after some dose, so a real film may be impure. Growth doesn't count as self-limited where a longer dose of the precursor, or of a co-reactant with Al or Zn, was found to raise the deposit steeply, to several layers. All four functionals put every checked deposition from a halide, a carbonyl or RuO4 too far uphill, by about half of its enthalpy's mean size, so a lack of growth, or etching, may be false even where they agree. This model missed our pass mark against published processes (70% of each outcome right, and temperatures within 50 K, better than guessing their median and 75% in order). So did an earlier version, whose cases guided its changes. It ran at its own doses, on flat faces, and is fitted to no case, but wasn't built blind to any. Growth counted, self-limited or not, at any temperature that the paper tried, unless one foreign solid stayed favoured. The figures are rev-vdW-DF2's. Its new cases are too few for a pass. Of 6 processes that grew the metal, it grew it in 3, but all of those are just old cases with one more dose. In 6 that grew an oxide or a nitride, it grew no metal, but nothing else either. For 7 precursors, its temperatures of decomposition were a mean 219 K from the published ones (42% of the absolute temperature; +162 K with its sign), or 120 K (23%; +40 K) if their carbon can become graphite, against 85 K for guessing their median. Many of the published ones are only upper bounds, and one is disputed. On the old cases, which are no test of the changes, it grew the metal in 19 of the 24 that did (RPBE in 4, and rev-vdW-DF2 in 2 if every adsorbate crowds every other), and wrongly in 3 of the 11 that didn't. It was off by 78 K (16%; +58 K) in 18 lowest reported temperatures of growth, against 47 K for guessing, and by 267 K (50%; +255 K) in 8 of decomposition, or 126 K (24%; +37 K) with graphite, against 86 K. Temperatures outside 50 to 650 °C count as those ends, and without graphite 9 of the 15 precursors didn't decompose below 650 °C. Most of the processes that grew the metal burn the ligands of Ru, Rh or Ir, and none confirms the model's growth from a chloride, or of a silicide or an aluminide. The model also missed our pass mark on published processes for Co, Cu, Ni, Pt, W and four nitrides, with no silicide or aluminide among them. They were listed beforehand, but the model was then changed after runs on closely related cycles, and a few weren't calculated. In rev-vdW-DF2 it grew the metal in 13 of 15 that did (7 if every adsorbate crowds every other, and 4 in RPBE), though two of those were only a Cu precursor's own decomposition. The count stayed at 13 until more of nitrogen's steps were added, which made it 14, but that came after these results had been seen, so the gain is no test. It grew the metal in just 2 of 12 more that had been set aside as poorer tests. It grew a conducting nitride in 2 of 10 that did, and only from 450 °C. Of 28 that gave an oxide, another nitride or nothing, it wrongly grew the conductor in 11 (4 with that crowding), and nothing in 14. With O₂ or O₃ as the only co-reactant, all 12 processes of Co, Cu, Ni and W really gave oxides, but it gave the metal in 7. It was off by a mean 122 K (23% of the absolute temperature; +89 K with its sign) in 11 lowest reported temperatures of growth, most of all on the nitrides, against 79 K for guessing their median. In 11 temperatures of decomposition, many only bounds and none on Cu or Ni, it was off by 264 K (51%; +264 K), or 135 K (26%; +84 K) with graphite, against 66 K. Those figures count as 650 °C the 2 that didn't grow below that, and the 7 that didn't decompose (1 with graphite)."], "members": [{"member": "Mo(110)", "note": "With shared crowding, none. The cycles already deposit from 473 K in rev-vdW-DF2 (solid MoO2), 498 K in r²SCAN+rVV10 (solid MoO2), 473 K in optB88-vdW (solid MoO2) and 473 K in RPBE (solid Mo4O11), and only the favouring of that solid keeps this from counting. How much of it would form wasn't calculated. At 400 °C rev-vdW-DF2 favours solid C after MoH2Cp2, by 1.32 eV an atom; and MoO2 after O2, by 1.51 eV an atom. The model keeps such atoms on top, for another dose to remove, so a real film may be less pure, or that solid. With O2 or O3 alone, all 12 checked published processes of Co, Cu, Ni and W gave oxides, which can't grow in these cycles, so the growth of metallic Mo is probably false. As the precursor lands, a ligand already lets go of much of its hold on the metal, so its binding includes that, and its first barriers aren't those of the whole molecule. Whether a search finds such a form is partly chance, and can make similar precursors' binding differ by over 2 eV. The precursor's carbon has no sink in the model's main runs, so any that stays shuts the face, and limits the growth by assumption. A lack of deposition by the precursor alone, or a window's upper end, is therefore no sign that it's stable. In the other limit, if its carbon can also become graphite with no barrier, which may be too easy, the precursor alone first goes on depositing at 75 °C in rev-vdW-DF2. Only bare C atoms and chains become graphite, so any other fragments can jam the face, and delay that by over 100 K. Near or below the simulated amounts of O*, DFT's layers rebuild the face or react, so their saturation is unsure, and a real face may go on reacting.", "rev-vdW-DF2": 648.0, "r²SCAN+rVV10": 698.0, "optB88-vdW": 673.0, "RPBE": 573.0}, {"member": "Mo(111)", "note": "None up to 923 K in RPBE. With shared crowding, none. The cycles already deposit from 548 K in r²SCAN+rVV10 (solid MoO2) and 548 K in optB88-vdW (solid MoO2), and only the favouring of that solid keeps this from counting. How much of it would form wasn't calculated. At 350 °C rev-vdW-DF2 favours solid C after MoH2Cp2, by 0.59 eV an atom; and MoO2 after O2, by 1.55 eV an atom. The model keeps such atoms on top, for another dose to remove, so a real film may be less pure, or that solid. With O2 or O3 alone, all 12 checked published processes of Co, Cu, Ni and W gave oxides, which can't grow in these cycles, so the growth of metallic Mo is probably false. As the precursor lands, a ligand already lets go of much of its hold on the metal, so its binding includes that, and its first barriers aren't those of the whole molecule. Whether a search finds such a form is partly chance, and can make similar precursors' binding differ by over 2 eV. The precursor's carbon has no sink in the model's main runs, so any that stays shuts the face, and limits the growth by assumption. A lack of deposition by the precursor alone, or a window's upper end, is therefore no sign that it's stable. In the other limit, if its carbon can also become graphite with no barrier, which may be too easy, the precursor alone first goes on depositing at 125 °C in rev-vdW-DF2. Only bare C atoms and chains become graphite, so any other fragments can jam the face, and delay that by over 100 K. MoO3 leaves as fast as its vapour pressure in the model allows at 625 to 650 °C in rev-vdW-DF2; 350 to 375 °C in RPBE. That rate is an upper bound, and the pressure can be several powers of ten off, so any etching, onset or end of growth there is unsure. Up to 400 °C the film is etched as MoO3 in only some functionals (350 to 400 °C in RPBE), so that may be their error. At 350 °C that gas's vapour pressure is about 1e-16 Pa in rev-vdW-DF2, 1e-20 Pa in r²SCAN+rVV10, 1e-17 Pa in optB88-vdW and 1e-5 Pa in RPBE. Near or below the simulated amounts of O*, DFT's layers rebuild the face or react, so their saturation is unsure, and a real face may go on reacting.", "rev-vdW-DF2": 573.0, "r²SCAN+rVV10": 623.0, "optB88-vdW": 598.0}, {"member": "Mo(321)", "note": "With shared crowding, none. The cycles already deposit from 373 K in rev-vdW-DF2 (solid MoO2), 423 K in r²SCAN+rVV10 (solid MoO2), 423 K in optB88-vdW (solid MoO2) and 523 K in RPBE (solid Mo4O11), and only the favouring of that solid keeps this from counting. How much of it would form wasn't calculated. At 350 °C rev-vdW-DF2 favours solid C after MoH2Cp2, by 0.66 eV an atom; and MoO2 after O2, by 1.55 eV an atom. The model keeps such atoms on top, for another dose to remove, so a real film may be less pure, or that solid. With O2 or O3 alone, all 12 checked published processes of Co, Cu, Ni and W gave oxides, which can't grow in these cycles, so the growth of metallic Mo is probably false. In the model all sites are alike, and each fragment and top has the best place that was found, so on this face every site can act as the step's edge, and the terraces have no paths of their own. As the precursor lands, a ligand already lets go of much of its hold on the metal, so its binding includes that, and its first barriers aren't those of the whole molecule. Whether a search finds such a form is partly chance, and can make similar precursors' binding differ by over 2 eV. The precursor's carbon has no sink in the model's main runs, so any that stays shuts the face, and limits the growth by assumption. A lack of deposition by the precursor alone, or a window's upper end, is therefore no sign that it's stable. In the other limit, if its carbon can also become graphite with no barrier, which may be too easy, the precursor alone first goes on depositing at 150 °C in rev-vdW-DF2. Only bare C atoms and chains become graphite, so any other fragments can jam the face, and delay that by over 100 K. MoO3 leaves as fast as its vapour pressure in the model allows at 300 to 375 °C in RPBE. That rate is an upper bound, and the pressure can be several powers of ten off, so any etching, onset or end of growth there is unsure. At 100 °C in rev-vdW-DF2 the cycles don't settle, but swing, and their mean is given. Such swings need the model's uniform layer, and may not be real. Up to 400 °C the film is etched as MoO3 in only some functionals (350 to 400 °C in RPBE), so that may be their error. At 350 °C that gas's vapour pressure is about 1e-16 Pa in rev-vdW-DF2, 1e-20 Pa in r²SCAN+rVV10, 1e-17 Pa in optB88-vdW and 1e-5 Pa in RPBE. Near or below the simulated amounts of O*, DFT's layers rebuild the face or react, so their saturation is unsure, and a real face may go on reacting.", "rev-vdW-DF2": 573.0, "r²SCAN+rVV10": 623.0, "optB88-vdW": 573.0, "RPBE": 548.0}], "agreement": {"margin": 25.0, "all methods but RPBE": {"on_each_member's_sign": {"agree": 3, "disagree": 0}, "on_each_pair's_order": {"agree": 2, "disagree": 0, "too_close_to_tell": 1}}, "all methods": {"on_each_member's_sign": {"agree": 3, "disagree": 0}, "on_each_pair's_order": {"agree": 1, "disagree": 0, "too_close_to_tell": 2}}, "r²SCAN+rVV10 against rev-vdW-DF2": {"on_each_member's_sign": {"agree": 3, "disagree": 0}, "on_each_pair's_order": {"agree": 2, "disagree": 0, "too_close_to_tell": 1}, "mean_difference": 50.0, "mean_absolute_difference_as_percent_of_the_mean_size": 8.4, "mean_absolute_difference_in_changes_between_members_as_percent_of_their_mean_size": 0.0}, "optB88-vdW against rev-vdW-DF2": {"on_each_member's_sign": {"agree": 3, "disagree": 0}, "on_each_pair's_order": {"agree": 2, "disagree": 0, "too_close_to_tell": 1}, "mean_difference": 16.7, "mean_absolute_difference_as_percent_of_the_mean_size": 2.8, "mean_absolute_difference_in_changes_between_members_as_percent_of_their_mean_size": 33.3}, "RPBE against rev-vdW-DF2": {"on_each_member's_sign": {"agree": 2, "disagree": 0}, "on_each_pair's_order": {"agree": 0, "disagree": 0, "too_close_to_tell": 1}, "mean_difference": -50.0, "mean_absolute_difference_as_percent_of_the_mean_size": 8.2, "mean_absolute_difference_in_changes_between_members_as_percent_of_their_mean_size": 66.7}}}, {"quantity": "the lowest temperature at which one dose of the precursor by itself leaves a C atom a nm² in broken ligands, in K", "methods_and_checks": ["Our own mean-field simulations of thermal ALD on one face of the film, every 25 °C from 50 to 650 °C, with rate constants from plane-wave DFT: rev-vdW-DF2's structures and vibrations, and each functional's single points. Doses are 10 Pa of the precursor for 2 s and 100 Pa of each co-reactant for 10 s. optB88-vdW is close kin to rev-vdW-DF2, and RPBE has no dispersion, which can give a molecule a false barrier to landing. The model has only the film's own surface and buries free carbon only where a quantity says so, so it can miss the decomposition that ends a real window. It assumes that by-products never return, so that an uphill cycle can run, that a dose of Si or B limits itself, and that just one layer of a compound film can react in a cycle, and mixes freely. It also assumes that H and a co-reactant's own species don't crowd the precursor's, though in DFT's layers they do. Many windows rest on that, so a note gives rev-vdW-DF2's value with shared crowding where it differs. Each cycle has its own list of steps, whose choice can change a carbon-bearing precursor's growth hundreds of times, and decide whether there is any. A full layer can jam, since a step's products need their whole size in it, which can give a false lack of growth. Growth can be very sensitive to those sizes: making one residue 7% smaller cut one cycle's a hundredfold, and giving fragments that differ only in H their own sizes, in place of one, moved some onsets by over 200 K, in several functionals alike. Growth counts as the film's where it's near its composition, the precursor doesn't go on depositing with its residues, and no one foreign solid stays favoured, with over one atom a nm² of its foreign elements on the face, through all the doses (in unlimited growth, the precursor's) of the last cycle, or of most of the last ones where they swing. One usually is after some dose, so a real film may be impure. Growth doesn't count as self-limited where a longer dose of the precursor, or of a co-reactant with Al or Zn, was found to raise the deposit steeply, to several layers. All four functionals put every checked deposition from a halide, a carbonyl or RuO4 too far uphill, by about half of its enthalpy's mean size, so a lack of growth, or etching, may be false even where they agree. This model missed our pass mark against published processes (70% of each outcome right, and temperatures within 50 K, better than guessing their median and 75% in order). So did an earlier version, whose cases guided its changes. It ran at its own doses, on flat faces, and is fitted to no case, but wasn't built blind to any. Growth counted, self-limited or not, at any temperature that the paper tried, unless one foreign solid stayed favoured. The figures are rev-vdW-DF2's. Its new cases are too few for a pass. Of 6 processes that grew the metal, it grew it in 3, but all of those are just old cases with one more dose. In 6 that grew an oxide or a nitride, it grew no metal, but nothing else either. For 7 precursors, its temperatures of decomposition were a mean 219 K from the published ones (42% of the absolute temperature; +162 K with its sign), or 120 K (23%; +40 K) if their carbon can become graphite, against 85 K for guessing their median. Many of the published ones are only upper bounds, and one is disputed. On the old cases, which are no test of the changes, it grew the metal in 19 of the 24 that did (RPBE in 4, and rev-vdW-DF2 in 2 if every adsorbate crowds every other), and wrongly in 3 of the 11 that didn't. It was off by 78 K (16%; +58 K) in 18 lowest reported temperatures of growth, against 47 K for guessing, and by 267 K (50%; +255 K) in 8 of decomposition, or 126 K (24%; +37 K) with graphite, against 86 K. Temperatures outside 50 to 650 °C count as those ends, and without graphite 9 of the 15 precursors didn't decompose below 650 °C. Most of the processes that grew the metal burn the ligands of Ru, Rh or Ir, and none confirms the model's growth from a chloride, or of a silicide or an aluminide. The model also missed our pass mark on published processes for Co, Cu, Ni, Pt, W and four nitrides, with no silicide or aluminide among them. They were listed beforehand, but the model was then changed after runs on closely related cycles, and a few weren't calculated. In rev-vdW-DF2 it grew the metal in 13 of 15 that did (7 if every adsorbate crowds every other, and 4 in RPBE), though two of those were only a Cu precursor's own decomposition. The count stayed at 13 until more of nitrogen's steps were added, which made it 14, but that came after these results had been seen, so the gain is no test. It grew the metal in just 2 of 12 more that had been set aside as poorer tests. It grew a conducting nitride in 2 of 10 that did, and only from 450 °C. Of 28 that gave an oxide, another nitride or nothing, it wrongly grew the conductor in 11 (4 with that crowding), and nothing in 14. With O₂ or O₃ as the only co-reactant, all 12 processes of Co, Cu, Ni and W really gave oxides, but it gave the metal in 7. It was off by a mean 122 K (23% of the absolute temperature; +89 K with its sign) in 11 lowest reported temperatures of growth, most of all on the nitrides, against 79 K for guessing their median. In 11 temperatures of decomposition, many only bounds and none on Cu or Ni, it was off by 264 K (51%; +264 K), or 135 K (26%; +84 K) with graphite, against 66 K. Those figures count as 650 °C the 2 that didn't grow below that, and the 7 that didn't decompose (1 with graphite)."], "members": [{"member": "Mo(110)", "note": "Perhaps lower in rev-vdW-DF2, r²SCAN+rVV10, optB88-vdW and RPBE. As the precursor lands, a ligand already lets go of much of its hold on the metal, so its binding includes that, and its first barriers aren't those of the whole molecule. Whether a search finds such a form is partly chance, and can make similar precursors' binding differ by over 2 eV. The precursor's carbon has no sink in the model's main runs, so any that stays shuts the face, and limits the growth by assumption. A lack of deposition by the precursor alone, or a window's upper end, is therefore no sign that it's stable. In the other limit, if its carbon can also become graphite with no barrier, which may be too easy, the precursor alone first goes on depositing at 75 °C in rev-vdW-DF2. Only bare C atoms and chains become graphite, so any other fragments can jam the face, and delay that by over 100 K.", "rev-vdW-DF2": 323.0, "r²SCAN+rVV10": 323.0, "optB88-vdW": 323.0, "RPBE": 323.0}, {"member": "Mo(111)", "note": "Perhaps lower in rev-vdW-DF2, r²SCAN+rVV10, optB88-vdW and RPBE. With shared crowding, 373 K. As the precursor lands, a ligand already lets go of much of its hold on the metal, so its binding includes that, and its first barriers aren't those of the whole molecule. Whether a search finds such a form is partly chance, and can make similar precursors' binding differ by over 2 eV. The precursor's carbon has no sink in the model's main runs, so any that stays shuts the face, and limits the growth by assumption. A lack of deposition by the precursor alone, or a window's upper end, is therefore no sign that it's stable. In the other limit, if its carbon can also become graphite with no barrier, which may be too easy, the precursor alone first goes on depositing at 125 °C in rev-vdW-DF2. Only bare C atoms and chains become graphite, so any other fragments can jam the face, and delay that by over 100 K.", "rev-vdW-DF2": 323.0, "r²SCAN+rVV10": 323.0, "optB88-vdW": 323.0, "RPBE": 323.0}, {"member": "Mo(321)", "note": "Perhaps lower in rev-vdW-DF2, r²SCAN+rVV10, optB88-vdW and RPBE. In the model all sites are alike, and each fragment and top has the best place that was found, so on this face every site can act as the step's edge, and the terraces have no paths of their own. As the precursor lands, a ligand already lets go of much of its hold on the metal, so its binding includes that, and its first barriers aren't those of the whole molecule. Whether a search finds such a form is partly chance, and can make similar precursors' binding differ by over 2 eV. The precursor's carbon has no sink in the model's main runs, so any that stays shuts the face, and limits the growth by assumption. A lack of deposition by the precursor alone, or a window's upper end, is therefore no sign that it's stable. In the other limit, if its carbon can also become graphite with no barrier, which may be too easy, the precursor alone first goes on depositing at 150 °C in rev-vdW-DF2. Only bare C atoms and chains become graphite, so any other fragments can jam the face, and delay that by over 100 K.", "rev-vdW-DF2": 323.0, "r²SCAN+rVV10": 323.0, "optB88-vdW": 323.0, "RPBE": 323.0}], "agreement": {"margin": 25.0, "all methods but RPBE": {"on_each_member's_sign": {"agree": 3, "disagree": 0}, "on_each_pair's_order": {"agree": 0, "disagree": 0, "too_close_to_tell": 3}}, "all methods": {"on_each_member's_sign": {"agree": 3, "disagree": 0}, "on_each_pair's_order": {"agree": 0, "disagree": 0, "too_close_to_tell": 3}}, "r²SCAN+rVV10 against rev-vdW-DF2": {"on_each_member's_sign": {"agree": 3, "disagree": 0}, "on_each_pair's_order": {"agree": 0, "disagree": 0, "too_close_to_tell": 3}, "mean_difference": 0.0, "mean_absolute_difference_as_percent_of_the_mean_size": 0.0, "mean_absolute_difference_in_changes_between_members_as_percent_of_their_mean_size": null}, "optB88-vdW against rev-vdW-DF2": {"on_each_member's_sign": {"agree": 3, "disagree": 0}, "on_each_pair's_order": {"agree": 0, "disagree": 0, "too_close_to_tell": 3}, "mean_difference": 0.0, "mean_absolute_difference_as_percent_of_the_mean_size": 0.0, "mean_absolute_difference_in_changes_between_members_as_percent_of_their_mean_size": null}, "RPBE against rev-vdW-DF2": {"on_each_member's_sign": {"agree": 3, "disagree": 0}, "on_each_pair's_order": {"agree": 0, "disagree": 0, "too_close_to_tell": 3}, "mean_difference": 0.0, "mean_absolute_difference_as_percent_of_the_mean_size": 0.0, "mean_absolute_difference_in_changes_between_members_as_percent_of_their_mean_size": null}}}, {"quantity": "the lowest temperature at which the precursor by itself goes on depositing if its carbon can also become graphite with no barrier, in K", "methods_and_checks": ["Our own mean-field simulations of thermal ALD on one face of the film, every 25 °C from 50 to 650 °C, with rate constants from plane-wave DFT: rev-vdW-DF2's structures and vibrations, and each functional's single points. Doses are 10 Pa of the precursor for 2 s and 100 Pa of each co-reactant for 10 s. optB88-vdW is close kin to rev-vdW-DF2, and RPBE has no dispersion, which can give a molecule a false barrier to landing. The model has only the film's own surface and buries free carbon only where a quantity says so, so it can miss the decomposition that ends a real window. It assumes that by-products never return, so that an uphill cycle can run, that a dose of Si or B limits itself, and that just one layer of a compound film can react in a cycle, and mixes freely. It also assumes that H and a co-reactant's own species don't crowd the precursor's, though in DFT's layers they do. Many windows rest on that, so a note gives rev-vdW-DF2's value with shared crowding where it differs. Each cycle has its own list of steps, whose choice can change a carbon-bearing precursor's growth hundreds of times, and decide whether there is any. A full layer can jam, since a step's products need their whole size in it, which can give a false lack of growth. Growth can be very sensitive to those sizes: making one residue 7% smaller cut one cycle's a hundredfold, and giving fragments that differ only in H their own sizes, in place of one, moved some onsets by over 200 K, in several functionals alike. Growth counts as the film's where it's near its composition, the precursor doesn't go on depositing with its residues, and no one foreign solid stays favoured, with over one atom a nm² of its foreign elements on the face, through all the doses (in unlimited growth, the precursor's) of the last cycle, or of most of the last ones where they swing. One usually is after some dose, so a real film may be impure. Growth doesn't count as self-limited where a longer dose of the precursor, or of a co-reactant with Al or Zn, was found to raise the deposit steeply, to several layers. All four functionals put every checked deposition from a halide, a carbonyl or RuO4 too far uphill, by about half of its enthalpy's mean size, so a lack of growth, or etching, may be false even where they agree. This model missed our pass mark against published processes (70% of each outcome right, and temperatures within 50 K, better than guessing their median and 75% in order). So did an earlier version, whose cases guided its changes. It ran at its own doses, on flat faces, and is fitted to no case, but wasn't built blind to any. Growth counted, self-limited or not, at any temperature that the paper tried, unless one foreign solid stayed favoured. The figures are rev-vdW-DF2's. Its new cases are too few for a pass. Of 6 processes that grew the metal, it grew it in 3, but all of those are just old cases with one more dose. In 6 that grew an oxide or a nitride, it grew no metal, but nothing else either. For 7 precursors, its temperatures of decomposition were a mean 219 K from the published ones (42% of the absolute temperature; +162 K with its sign), or 120 K (23%; +40 K) if their carbon can become graphite, against 85 K for guessing their median. Many of the published ones are only upper bounds, and one is disputed. On the old cases, which are no test of the changes, it grew the metal in 19 of the 24 that did (RPBE in 4, and rev-vdW-DF2 in 2 if every adsorbate crowds every other), and wrongly in 3 of the 11 that didn't. It was off by 78 K (16%; +58 K) in 18 lowest reported temperatures of growth, against 47 K for guessing, and by 267 K (50%; +255 K) in 8 of decomposition, or 126 K (24%; +37 K) with graphite, against 86 K. Temperatures outside 50 to 650 °C count as those ends, and without graphite 9 of the 15 precursors didn't decompose below 650 °C. Most of the processes that grew the metal burn the ligands of Ru, Rh or Ir, and none confirms the model's growth from a chloride, or of a silicide or an aluminide. The model also missed our pass mark on published processes for Co, Cu, Ni, Pt, W and four nitrides, with no silicide or aluminide among them. They were listed beforehand, but the model was then changed after runs on closely related cycles, and a few weren't calculated. In rev-vdW-DF2 it grew the metal in 13 of 15 that did (7 if every adsorbate crowds every other, and 4 in RPBE), though two of those were only a Cu precursor's own decomposition. The count stayed at 13 until more of nitrogen's steps were added, which made it 14, but that came after these results had been seen, so the gain is no test. It grew the metal in just 2 of 12 more that had been set aside as poorer tests. It grew a conducting nitride in 2 of 10 that did, and only from 450 °C. Of 28 that gave an oxide, another nitride or nothing, it wrongly grew the conductor in 11 (4 with that crowding), and nothing in 14. With O₂ or O₃ as the only co-reactant, all 12 processes of Co, Cu, Ni and W really gave oxides, but it gave the metal in 7. It was off by a mean 122 K (23% of the absolute temperature; +89 K with its sign) in 11 lowest reported temperatures of growth, most of all on the nitrides, against 79 K for guessing their median. In 11 temperatures of decomposition, many only bounds and none on Cu or Ni, it was off by 264 K (51%; +264 K), or 135 K (26%; +84 K) with graphite, against 66 K. Those figures count as 650 °C the 2 that didn't grow below that, and the 7 that didn't decompose (1 with graphite)."], "members": [{"member": "Mo(110)", "note": "With shared crowding, 473 K. As the precursor lands, a ligand already lets go of much of its hold on the metal, so its binding includes that, and its first barriers aren't those of the whole molecule. Whether a search finds such a form is partly chance, and can make similar precursors' binding differ by over 2 eV. The precursor's carbon has no sink in the model's main runs, so any that stays shuts the face, and limits the growth by assumption. A lack of deposition by the precursor alone, or a window's upper end, is therefore no sign that it's stable. In the other limit, if its carbon can also become graphite with no barrier, which may be too easy, the precursor alone first goes on depositing at 75 °C in rev-vdW-DF2. Only bare C atoms and chains become graphite, so any other fragments can jam the face, and delay that by over 100 K.", "rev-vdW-DF2": 348.0, "r²SCAN+rVV10": 373.0, "optB88-vdW": 448.0, "RPBE": 373.0}, {"member": "Mo(111)", "note": "With shared crowding, 473 K. As the precursor lands, a ligand already lets go of much of its hold on the metal, so its binding includes that, and its first barriers aren't those of the whole molecule. Whether a search finds such a form is partly chance, and can make similar precursors' binding differ by over 2 eV. The precursor's carbon has no sink in the model's main runs, so any that stays shuts the face, and limits the growth by assumption. A lack of deposition by the precursor alone, or a window's upper end, is therefore no sign that it's stable. In the other limit, if its carbon can also become graphite with no barrier, which may be too easy, the precursor alone first goes on depositing at 125 °C in rev-vdW-DF2. Only bare C atoms and chains become graphite, so any other fragments can jam the face, and delay that by over 100 K.", "rev-vdW-DF2": 398.0, "r²SCAN+rVV10": 423.0, "optB88-vdW": 423.0, "RPBE": 448.0}, {"member": "Mo(321)", "note": "In the model all sites are alike, and each fragment and top has the best place that was found, so on this face every site can act as the step's edge, and the terraces have no paths of their own. As the precursor lands, a ligand already lets go of much of its hold on the metal, so its binding includes that, and its first barriers aren't those of the whole molecule. Whether a search finds such a form is partly chance, and can make similar precursors' binding differ by over 2 eV. The precursor's carbon has no sink in the model's main runs, so any that stays shuts the face, and limits the growth by assumption. A lack of deposition by the precursor alone, or a window's upper end, is therefore no sign that it's stable. In the other limit, if its carbon can also become graphite with no barrier, which may be too easy, the precursor alone first goes on depositing at 150 °C in rev-vdW-DF2. Only bare C atoms and chains become graphite, so any other fragments can jam the face, and delay that by over 100 K.", "rev-vdW-DF2": 423.0, "r²SCAN+rVV10": 473.0, "optB88-vdW": 448.0, "RPBE": 498.0}], "agreement": {"margin": 25.0, "all methods but RPBE": {"on_each_member's_sign": {"agree": 3, "disagree": 0}, "on_each_pair's_order": {"agree": 0, "disagree": 0, "too_close_to_tell": 3}}, "all methods": {"on_each_member's_sign": {"agree": 3, "disagree": 0}, "on_each_pair's_order": {"agree": 0, "disagree": 0, "too_close_to_tell": 3}}, "r²SCAN+rVV10 against rev-vdW-DF2": {"on_each_member's_sign": {"agree": 3, "disagree": 0}, "on_each_pair's_order": {"agree": 2, "disagree": 0, "too_close_to_tell": 1}, "mean_difference": 33.3, "mean_absolute_difference_as_percent_of_the_mean_size": 8.6, "mean_absolute_difference_in_changes_between_members_as_percent_of_their_mean_size": 33.3}, "optB88-vdW against rev-vdW-DF2": {"on_each_member's_sign": {"agree": 3, "disagree": 0}, "on_each_pair's_order": {"agree": 0, "disagree": 0, "too_close_to_tell": 3}, "mean_difference": 50.0, "mean_absolute_difference_as_percent_of_the_mean_size": 12.8, "mean_absolute_difference_in_changes_between_members_as_percent_of_their_mean_size": 100.0}, "RPBE against rev-vdW-DF2": {"on_each_member's_sign": {"agree": 3, "disagree": 0}, "on_each_pair's_order": {"agree": 2, "disagree": 0, "too_close_to_tell": 1}, "mean_difference": 50.0, "mean_absolute_difference_as_percent_of_the_mean_size": 12.8, "mean_absolute_difference_in_changes_between_members_as_percent_of_their_mean_size": 66.7}}}, {"quantity": "the width of the film's window of self-limited growth up to 400 °C, in K (25 for each temperature in it)", "methods_and_checks": ["Our own mean-field simulations of thermal ALD on one face of the film, every 25 °C from 50 to 650 °C, with rate constants from plane-wave DFT: rev-vdW-DF2's structures and vibrations, and each functional's single points. Doses are 10 Pa of the precursor for 2 s and 100 Pa of each co-reactant for 10 s. optB88-vdW is close kin to rev-vdW-DF2, and RPBE has no dispersion, which can give a molecule a false barrier to landing. The model has only the film's own surface and buries free carbon only where a quantity says so, so it can miss the decomposition that ends a real window. It assumes that by-products never return, so that an uphill cycle can run, that a dose of Si or B limits itself, and that just one layer of a compound film can react in a cycle, and mixes freely. It also assumes that H and a co-reactant's own species don't crowd the precursor's, though in DFT's layers they do. Many windows rest on that, so a note gives rev-vdW-DF2's value with shared crowding where it differs. Each cycle has its own list of steps, whose choice can change a carbon-bearing precursor's growth hundreds of times, and decide whether there is any. A full layer can jam, since a step's products need their whole size in it, which can give a false lack of growth. Growth can be very sensitive to those sizes: making one residue 7% smaller cut one cycle's a hundredfold, and giving fragments that differ only in H their own sizes, in place of one, moved some onsets by over 200 K, in several functionals alike. Growth counts as the film's where it's near its composition, the precursor doesn't go on depositing with its residues, and no one foreign solid stays favoured, with over one atom a nm² of its foreign elements on the face, through all the doses (in unlimited growth, the precursor's) of the last cycle, or of most of the last ones where they swing. One usually is after some dose, so a real film may be impure. Growth doesn't count as self-limited where a longer dose of the precursor, or of a co-reactant with Al or Zn, was found to raise the deposit steeply, to several layers. All four functionals put every checked deposition from a halide, a carbonyl or RuO4 too far uphill, by about half of its enthalpy's mean size, so a lack of growth, or etching, may be false even where they agree. This model missed our pass mark against published processes (70% of each outcome right, and temperatures within 50 K, better than guessing their median and 75% in order). So did an earlier version, whose cases guided its changes. It ran at its own doses, on flat faces, and is fitted to no case, but wasn't built blind to any. Growth counted, self-limited or not, at any temperature that the paper tried, unless one foreign solid stayed favoured. The figures are rev-vdW-DF2's. Its new cases are too few for a pass. Of 6 processes that grew the metal, it grew it in 3, but all of those are just old cases with one more dose. In 6 that grew an oxide or a nitride, it grew no metal, but nothing else either. For 7 precursors, its temperatures of decomposition were a mean 219 K from the published ones (42% of the absolute temperature; +162 K with its sign), or 120 K (23%; +40 K) if their carbon can become graphite, against 85 K for guessing their median. Many of the published ones are only upper bounds, and one is disputed. On the old cases, which are no test of the changes, it grew the metal in 19 of the 24 that did (RPBE in 4, and rev-vdW-DF2 in 2 if every adsorbate crowds every other), and wrongly in 3 of the 11 that didn't. It was off by 78 K (16%; +58 K) in 18 lowest reported temperatures of growth, against 47 K for guessing, and by 267 K (50%; +255 K) in 8 of decomposition, or 126 K (24%; +37 K) with graphite, against 86 K. Temperatures outside 50 to 650 °C count as those ends, and without graphite 9 of the 15 precursors didn't decompose below 650 °C. Most of the processes that grew the metal burn the ligands of Ru, Rh or Ir, and none confirms the model's growth from a chloride, or of a silicide or an aluminide. The model also missed our pass mark on published processes for Co, Cu, Ni, Pt, W and four nitrides, with no silicide or aluminide among them. They were listed beforehand, but the model was then changed after runs on closely related cycles, and a few weren't calculated. In rev-vdW-DF2 it grew the metal in 13 of 15 that did (7 if every adsorbate crowds every other, and 4 in RPBE), though two of those were only a Cu precursor's own decomposition. The count stayed at 13 until more of nitrogen's steps were added, which made it 14, but that came after these results had been seen, so the gain is no test. It grew the metal in just 2 of 12 more that had been set aside as poorer tests. It grew a conducting nitride in 2 of 10 that did, and only from 450 °C. Of 28 that gave an oxide, another nitride or nothing, it wrongly grew the conductor in 11 (4 with that crowding), and nothing in 14. With O₂ or O₃ as the only co-reactant, all 12 processes of Co, Cu, Ni and W really gave oxides, but it gave the metal in 7. It was off by a mean 122 K (23% of the absolute temperature; +89 K with its sign) in 11 lowest reported temperatures of growth, most of all on the nitrides, against 79 K for guessing their median. In 11 temperatures of decomposition, many only bounds and none on Cu or Ni, it was off by 264 K (51%; +264 K), or 135 K (26%; +84 K) with graphite, against 66 K. Those figures count as 650 °C the 2 that didn't grow below that, and the 7 that didn't decompose (1 with graphite)."], "members": [{"member": "Mo(110)", "note": "With shared crowding, 0 K. The precursor's own deposition leaves 0 K of rev-vdW-DF2's window if its carbon can also become graphite with no barrier. At 400 °C rev-vdW-DF2 favours solid C after MoH2Cp2, by 1.32 eV an atom; and MoO2 after O2, by 1.51 eV an atom. The model keeps such atoms on top, for another dose to remove, so a real film may be less pure, or that solid. With O2 or O3 alone, all 12 checked published processes of Co, Cu, Ni and W gave oxides, which can't grow in these cycles, so the growth of metallic Mo is probably false. As the precursor lands, a ligand already lets go of much of its hold on the metal, so its binding includes that, and its first barriers aren't those of the whole molecule. Whether a search finds such a form is partly chance, and can make similar precursors' binding differ by over 2 eV. The precursor's carbon has no sink in the model's main runs, so any that stays shuts the face, and limits the growth by assumption. A lack of deposition by the precursor alone, or a window's upper end, is therefore no sign that it's stable. In the other limit, if its carbon can also become graphite with no barrier, which may be too easy, the precursor alone first goes on depositing at 75 °C in rev-vdW-DF2. Only bare C atoms and chains become graphite, so any other fragments can jam the face, and delay that by over 100 K. Near or below the simulated amounts of O*, DFT's layers rebuild the face or react, so their saturation is unsure, and a real face may go on reacting.", "rev-vdW-DF2": 50.0, "r²SCAN+rVV10": 0.0, "optB88-vdW": 25.0, "RPBE": 125.0}, {"member": "Mo(111)", "note": "With shared crowding, 0 K. The precursor's own deposition leaves 0 K of rev-vdW-DF2's window if its carbon can also become graphite with no barrier. At 350 °C rev-vdW-DF2 favours solid C after MoH2Cp2, by 0.59 eV an atom; and MoO2 after O2, by 1.55 eV an atom. The model keeps such atoms on top, for another dose to remove, so a real film may be less pure, or that solid. With O2 or O3 alone, all 12 checked published processes of Co, Cu, Ni and W gave oxides, which can't grow in these cycles, so the growth of metallic Mo is probably false. As the precursor lands, a ligand already lets go of much of its hold on the metal, so its binding includes that, and its first barriers aren't those of the whole molecule. Whether a search finds such a form is partly chance, and can make similar precursors' binding differ by over 2 eV. The precursor's carbon has no sink in the model's main runs, so any that stays shuts the face, and limits the growth by assumption. A lack of deposition by the precursor alone, or a window's upper end, is therefore no sign that it's stable. In the other limit, if its carbon can also become graphite with no barrier, which may be too easy, the precursor alone first goes on depositing at 125 °C in rev-vdW-DF2. Only bare C atoms and chains become graphite, so any other fragments can jam the face, and delay that by over 100 K. MoO3 leaves as fast as its vapour pressure in the model allows at 625 to 650 °C in rev-vdW-DF2; 350 to 375 °C in RPBE. That rate is an upper bound, and the pressure can be several powers of ten off, so any etching, onset or end of growth there is unsure. Up to 400 °C the film is etched as MoO3 in only some functionals (350 to 400 °C in RPBE), so that may be their error. At 350 °C that gas's vapour pressure is about 1e-16 Pa in rev-vdW-DF2, 1e-20 Pa in r²SCAN+rVV10, 1e-17 Pa in optB88-vdW and 1e-5 Pa in RPBE. Near or below the simulated amounts of O*, DFT's layers rebuild the face or react, so their saturation is unsure, and a real face may go on reacting.", "rev-vdW-DF2": 125.0, "r²SCAN+rVV10": 75.0, "optB88-vdW": 100.0, "RPBE": 0.0}, {"member": "Mo(321)", "note": "With shared crowding, 0 K. The precursor's own deposition leaves 0 K of rev-vdW-DF2's window if its carbon can also become graphite with no barrier. At 350 °C rev-vdW-DF2 favours solid C after MoH2Cp2, by 0.66 eV an atom; and MoO2 after O2, by 1.55 eV an atom. The model keeps such atoms on top, for another dose to remove, so a real film may be less pure, or that solid. With O2 or O3 alone, all 12 checked published processes of Co, Cu, Ni and W gave oxides, which can't grow in these cycles, so the growth of metallic Mo is probably false. In the model all sites are alike, and each fragment and top has the best place that was found, so on this face every site can act as the step's edge, and the terraces have no paths of their own. As the precursor lands, a ligand already lets go of much of its hold on the metal, so its binding includes that, and its first barriers aren't those of the whole molecule. Whether a search finds such a form is partly chance, and can make similar precursors' binding differ by over 2 eV. The precursor's carbon has no sink in the model's main runs, so any that stays shuts the face, and limits the growth by assumption. A lack of deposition by the precursor alone, or a window's upper end, is therefore no sign that it's stable. In the other limit, if its carbon can also become graphite with no barrier, which may be too easy, the precursor alone first goes on depositing at 150 °C in rev-vdW-DF2. Only bare C atoms and chains become graphite, so any other fragments can jam the face, and delay that by over 100 K. MoO3 leaves as fast as its vapour pressure in the model allows at 300 to 375 °C in RPBE. That rate is an upper bound, and the pressure can be several powers of ten off, so any etching, onset or end of growth there is unsure. At 100 °C in rev-vdW-DF2 the cycles don't settle, but swing, and their mean is given. Such swings need the model's uniform layer, and may not be real. Up to 400 °C the film is etched as MoO3 in only some functionals (350 to 400 °C in RPBE), so that may be their error. At 350 °C that gas's vapour pressure is about 1e-16 Pa in rev-vdW-DF2, 1e-20 Pa in r²SCAN+rVV10, 1e-17 Pa in optB88-vdW and 1e-5 Pa in RPBE. Near or below the simulated amounts of O*, DFT's layers rebuild the face or react, so their saturation is unsure, and a real face may go on reacting.", "rev-vdW-DF2": 125.0, "r²SCAN+rVV10": 75.0, "optB88-vdW": 125.0, "RPBE": 75.0}], "agreement": {"margin": 25.0, "all methods but RPBE": {"on_each_member's_sign": {"agree": 2, "disagree": 0, "too_close_to_tell": 1}, "on_each_pair's_order": {"agree": 2, "disagree": 0, "too_close_to_tell": 1}}, "all methods": {"on_each_member's_sign": {"agree": 1, "disagree": 0, "too_close_to_tell": 2}, "on_each_pair's_order": {"agree": 0, "disagree": 2, "too_close_to_tell": 1}}, "r²SCAN+rVV10 against rev-vdW-DF2": {"on_each_member's_sign": {"agree": 2, "disagree": 0, "too_close_to_tell": 1}, "on_each_pair's_order": {"agree": 2, "disagree": 0, "too_close_to_tell": 1}, "mean_difference": -50.0, "mean_absolute_difference_as_percent_of_the_mean_size": 50.0, "mean_absolute_difference_in_changes_between_members_as_percent_of_their_mean_size": 0.0}, "optB88-vdW against rev-vdW-DF2": {"on_each_member's_sign": {"agree": 2, "disagree": 0, "too_close_to_tell": 1}, "on_each_pair's_order": {"agree": 2, "disagree": 0, "too_close_to_tell": 1}, "mean_difference": -16.7, "mean_absolute_difference_as_percent_of_the_mean_size": 16.7, "mean_absolute_difference_in_changes_between_members_as_percent_of_their_mean_size": 33.3}, "RPBE against rev-vdW-DF2": {"on_each_member's_sign": {"agree": 2, "disagree": 0, "too_close_to_tell": 1}, "on_each_pair's_order": {"agree": 0, "disagree": 2, "too_close_to_tell": 1}, "mean_difference": -33.3, "mean_absolute_difference_as_percent_of_the_mean_size": 83.3, "mean_absolute_difference_in_changes_between_members_as_percent_of_their_mean_size": 266.7}}}]}